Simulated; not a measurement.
{"material": "amorphous Mg₅₉Si₄₁ oxynitride with 12% N", "family": "silicate, aluminate and oxynitride glasses", "design": {"Al": 0, "Mg": 59, "Sr": 0, "La": 0, "Y": 0, "Sc": 0, "Ta": 0, "Ti": 0, "nitrogen": 12}, "nominal_atomic_percent": {"Mg": 25.32, "Si": 17.59, "O": 50.23, "N": 6.85}, "method": "One small cell of this glass, which a learned potential quenched from the melt. r²SCAN in the DFT code relaxed the atoms without spin, in a cell whose volume the potential had set, and HSE06 was run on the result. A gap lies between a cell's highest filled and lowest empty levels at Γ, so tail and defect states count. The formation energy is from the elements' crystals and O₂ and N₂ molecules, with no correction. The quench is many orders of magnitude faster than any real melt's, and the glass has no hydrogen or pores, so a deposited film may be denser or lighter. This composition may crystallise, unmix or lose nitrogen when it is really melted.", "check_against_measurements": "None of these values has been checked against measurements.", "atoms_in_the_cell": {"Mg": 21, "N": 6, "O": 42, "Si": 15}, "shows_crystalline_order": false, "formation_energy_ev_per_atom": -2.657, "r2scan_gap_ev": 3.224, "hse06_gap_ev": 4.104, "relaxation": {"converged": true, "steps": 7, "energy_change_ev": -0.096, "largest_force_left_ev_per_angstrom": 0.03}, "structure_from_the_learned_potential": {"cubic_cell_side_angstrom": 10.023, "positions_angstrom": {"Mg": [[5.368, 5.145, 8.516], [7.841, 2.684, 8.547], [0.004, 2.509, 0.81], [0.789, 7.95, 7.862], [0.059, 5.646, 0.711], [8.221, 5.941, 7.815], [4.245, 3.321, 2.978], [9.671, 4.473, 3.456], [6.673, 8.34, 7.651], [5.013, 9.511, 1.189], [7.36, 4.524, 2.163], [8.915, 8.589, 5.491], [4.332, 5.93, 5.462], [8.632, 8.571, 1.883], [7.964, 3.616, 5.662], [0.184, 1.201, 6.606], [2.976, 3.934, 9.623], [2.132, 8.335, 0.691], [6.156, 8.714, 4.187], [4.585, 1.001, 8.348], [1.84, 2.985, 4.537]], "N": [[5.512, 1.567, 6.707], [3.893, 3.849, 5.453], [1.71, 4.87, 7.101], [6.204, 2.783, 2.248], [3.897, 3.204, 7.986], [7.925, 5.009, 4.16]], "O": [[4.546, 6.616, 7.306], [2.163, 9.43, 3.944], [1.46, 6.645, 1.839], [9.039, 4.137, 7.694], [2.987, 1.895, 3.426], [8.224, 1.765, 6.797], [6.994, 9.477, 5.857], [6.807, 6.608, 8.983], [2.733, 6.932, 4.331], [3.761, 5.385, 2.554], [5.753, 0.151, 3.017], [1.53, 4.691, 3.64], [1.767, 2.283, 6.352], [10.012, 6.244, 8.703], [9.696, 0.248, 4.884], [2.93, 0.001, 1.445], [9.778, 2.716, 4.31], [3.26, 8.599, 6.246], [4.898, 9.049, 8.252], [5.804, 6.84, 4.558], [0.02, 9.089, 0.489], [9.236, 4.05, 1.635], [6.062, 5.954, 1.412], [8.038, 7.877, 3.81], [8.492, 6.641, 1.146], [6.326, 4.189, 6.858], [8.993, 1.419, 9.603], [6.792, 8.517, 0.986], [3.988, 5.559, 9.886], [4.06, 7.738, 1.361], [5.461, 1.103, 0.066], [8.31, 9.001, 8.423], [0.743, 1.124, 2.483], [2.522, 7.939, 8.749], [0.575, 9.972, 8.041], [7.89, 6.941, 6.212], [6.418, 3.55, 9.652], [3.988, 3.086, 0.981], [0.972, 3.984, 9.619], [8.288, 0.892, 2.68], [7.031, 1.897, 4.611], [0.752, 7.976, 5.837]], "Si": [[7.053, 7.004, 0.537], [2.694, 3.578, 6.798], [6.928, 1.069, 6.061], [9.586, 1.248, 3.651], [2.282, 5.971, 3.059], [7.425, 6.504, 4.644], [2.331, 0.583, 2.796], [9.426, 9.893, 9.197], [4.426, 6.201, 1.247], [3.775, 7.992, 7.728], [5.518, 2.619, 0.659], [6.739, 1.431, 3.059], [2.146, 8.294, 5.102], [5.02, 3.171, 6.634], [0.503, 4.733, 8.184]]}}, "structure_relaxed_by_dft": {"cubic_cell_side_angstrom": 10.023, "positions_angstrom": {"Mg": [[5.366, 5.128, 8.537], [7.788, 2.673, 8.523], [10.019, 2.53, 0.771], [0.801, 7.909, 7.838], [0.046, 5.645, 0.693], [8.203, 5.896, 7.79], [4.245, 3.33, 3.03], [9.66, 4.478, 3.454], [6.68, 8.33, 7.661], [5.018, 9.514, 1.179], [7.349, 4.529, 2.16], [8.897, 8.596, 5.476], [4.305, 5.93, 5.473], [8.598, 8.599, 1.879], [8.026, 3.586, 5.663], [0.214, 1.208, 6.633], [2.979, 3.961, 9.629], [2.131, 8.346, 0.681], [6.131, 8.718, 4.199], [4.578, 0.988, 8.351], [1.832, 2.966, 4.518]], "N": [[5.537, 1.557, 6.727], [3.935, 3.849, 5.456], [1.775, 4.95, 7.109], [6.191, 2.789, 2.262], [3.912, 3.216, 7.991], [7.906, 5.008, 4.169]], "O": [[4.565, 6.606, 7.308], [2.154, 9.408, 3.93], [1.457, 6.646, 1.825], [9.083, 4.114, 7.653], [3.015, 1.867, 3.455], [8.25, 1.745, 6.793], [7.012, 9.475, 5.855], [6.815, 6.583, 8.98], [2.694, 6.897, 4.334], [3.773, 5.401, 2.55], [5.766, 0.147, 3.005], [1.537, 4.655, 3.575], [1.759, 2.347, 6.355], [9.99, 6.23, 8.693], [9.692, 0.26, 4.897], [2.904, 0.022, 1.43], [9.753, 2.729, 4.329], [3.24, 8.557, 6.24], [4.882, 9.034, 8.255], [5.794, 6.843, 4.583], [0.012, 9.095, 0.5], [9.222, 4.053, 1.631], [6.063, 5.982, 1.413], [8.01, 7.876, 3.803], [8.496, 6.662, 1.141], [6.374, 4.162, 6.905], [8.998, 1.418, 9.576], [6.783, 8.528, 0.944], [3.985, 5.586, 9.89], [4.055, 7.762, 1.372], [5.436, 1.115, 0.083], [8.32, 8.979, 8.43], [0.748, 1.159, 2.511], [2.521, 7.917, 8.747], [0.591, 9.947, 8.053], [7.882, 6.955, 6.217], [6.391, 3.562, 9.677], [3.972, 3.108, 1.012], [0.976, 3.982, 9.606], [8.29, 0.881, 2.679], [7.053, 1.894, 4.617], [0.727, 7.971, 5.821]], "Si": [[7.063, 7.01, 0.52], [2.721, 3.622, 6.796], [6.947, 1.059, 6.065], [9.572, 1.256, 3.664], [2.283, 5.961, 3.035], [7.414, 6.507, 4.654], [2.325, 0.579, 2.798], [9.43, 9.881, 9.193], [4.432, 6.226, 1.249], [3.778, 7.965, 7.728], [5.493, 2.627, 0.674], [6.737, 1.436, 3.066], [2.127, 8.275, 5.094], [5.055, 3.164, 6.654], [0.534, 4.745, 8.155]]}}, "run_times": ["a learned potential's quench at 7 K/ps in LAMMPS, 4 melts to a run, 4 runs (399 to 403 atoms): 3,781 to 5,409 s each on 4 vCPUs (AMD EPYC).", "a learned potential's quench of 6 small cells in LAMMPS (79 atoms): 324 s on 4 vCPUs (AMD EPYC).", "r²SCAN relaxation, 6 runs (77 to 84 atoms): 18 to 43 s each on 16 vCPUs (AMD EPYC, Intel Xeon).", "r²SCAN single point, 6 runs (77 to 84 atoms): 7 to 10 s each on 16 vCPUs (AMD EPYC, Intel Xeon).", "HSE06 single point, 6 runs (77 to 84 atoms): 13 to 25 s each on 16 vCPUs (AMD EPYC)."]}